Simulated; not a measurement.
{"property": "binding of a point defect to a dislocation", "host": "Al", "host_structure": "fcc", "dislocation": "1/2⟨110⟩ 60° dislocation", "burgers_vector": "1/2⟨110⟩, 2.84 Å long", "line": "⟨110⟩", "glide_plane": "{111}", "defect": "interstitial N", "series": ["Interstitials at the 1/2⟨110⟩ 60° dislocation in Al, by defect", "Interstitial N at the dislocations of Al, by dislocation", "Interstitial N at the 1/2⟨110⟩ 60° dislocation in fcc elements, by host"], "definition": "The defect's energy in the perfect crystal less that at its best place found at the core, each over the same cell without it, so that a positive value means attraction. The defect is defined by the atoms added and removed, and may take any shape.", "cell": "A periodic cell of 630 atoms, 8.5 Å long along the line, has two straight dislocations of opposite sign. Each lies 24 Å from the nearest other, and the cell was strained to cancel its mean normal stresses across the line, which leaves shear stresses of up to 0.4 GPa. Like dislocations repeat every 43 Å on a glide plane, which makes a split or spread core narrower than a lone one. One dislocation takes the defect.", "method": "Plane-wave PAW DFT in our DFT code, at 0 K, with no vibrations or spin–orbit coupling. Every run has a cutoff of 330 eV (the middle of its fade, and below the program's default for many elements) and Gaussian smearing of 0.25 eV. PBEsol relaxed the structures, at its own lattice. The values in r²SCAN and RPBE are single points on those, scaled to each one's own volume. Each supercell's energy follows our DFT code's search for lower electronic states, magnetic ones included. The reference is a perfect supercell of 243 atoms with the same length along the line. Forces are under 0.02 eV/Å, with the atoms over 11 Å across the line from the defect held, on a 1×1×2 k-mesh that is shifted by a quarter step. Half-shifted meshes of 2×2×7 and 3×3×7 in the two cells, run from the same moments with no new search, change PBEsol's binding by +0.05 eV, which is added to each method's value. They also decide between places within 0.08 eV.", "search": "At the core the learned potential PET-MAD made 72 relaxations, from unlike hollows and other places and from random leaps. DFT relaxed 4 structures: the lowest of those. The perfect crystal was searched likewise, with 1 in DFT.", "known_errors": "This kind of calculation narrowly missed its check against measurements. r²SCAN gave 9 of 13 bindings within a factor of 1.5 (median error 18%), while H in Al, N in Fe, O in Ta and Ag in Al were 36 to 70% too weak. Differences between like cases had 13 of 16 signs right, but a median error of 53%, where 50% was allowed. That covers only the hosts Al, Fe, Ni, Cu, Ag, Ta and W. In a test with embedded-atom potentials, this cell bound a vacancy 15% more strongly in Al and 26% more strongly in Cu than a cell over twice as wide. In 5 DFT repeats, a line at least half as long again changed the binding by 0.015 eV (3%) on average. In 11 random cases, a search twice as wide and from another seed changed none by over 0.03 eV (3%). On nine bindings in Al, Cu, Mo and W, eight of them in smaller cells, r²SCAN in VASP differed by 0.012 eV (2%) on average, and by at most 0.035 eV (9%). On 27 in Al, Nb and Ta it differed by 0.029 eV (4%) on average, and most for Fe, whose moments differed too: by 0.12 eV (14%) in Ta, and by 0.23 eV in Nb, where our DFT code found no binding. In 58 tests of r²SCAN, PBEsol and RPBE on small cells, these settings gave forces within 0.5% of those at 600 eV with the default cores.", "binding_energy_eV": {"PBEsol": 0.31, "r²SCAN": 0.43, "RPBE": 0.29}, "agreement": "All find attraction. They span 0.14 eV, or 41% of their mean size.", "by_place": {"about": "PBEsol's binding at each unlike place that it relaxed, on the relaxations' mesh, plus the finer meshes' change of the best place's binding. So the other rows can be 0.1 eV off.", "columns": ["x from the core's middle (Å)", "y", "the clean site's volume (% over the crystal's)", "nearest atoms", "binding (eV)"], "rows": [[-0.7, 1.7, 5.5, "4 Al at 1.88–1.92 Å", 0.31], [-0.6, 1.4, 3.8, "5 Al at 1.92–2.14 Å", 0.28], [2.7, 3.1, 4.6, "4 Al at 1.87–1.89 Å", 0.14], [1.0, 0.4, 2.8, "5 Al at 1.94–2.04 Å", -0.1]]}, "structures_in_PBEsol": {"about": "Of the main states. Atoms are given in Å from the guest, with z along the line, and at the core y normal to {111}. The crystal's nearest neighbours are 2.84 Å apart. An interstitial's clean site is the six nearest atoms of the clean cell. A Löwdin charge depends on its basis, and suits only a comparison of the two places.", "clean_core": {"atoms_unlike_the_crystal's_by_common_neighbour_analysis_in_2.84_ang_of_line": {"hcp": 4, "other": 4}}, "at_the_core": {"ang_from_the_core's_middle": 1.9, "side": "away from the extra half-plane (stretched)", "clean_site's_Voronoi_volume_percent_over_the_crystal's": 5.5, "nearest_atoms": "4 Al at 1.88–1.92 Å", "host_atoms_that_moved_over_0.3_bonds": 0, "Lowdin_charge_e": -0.92, "moment_added_to_the_cell_muB": 0.0, "atoms": ["N 0.00 0.00 0.00", "Al 1.06 -0.39 1.51", "Al 1.01 -0.38 -1.55", "Al -1.87 -0.38 -0.06", "Al -0.03 1.92 0.08", "Al 0.39 -2.87 -0.21", "Al -0.06 1.91 -2.79", "Al -1.92 -0.36 2.81", "Al 2.62 1.94 -1.23", "Al -0.06 1.91 2.93", "Al -1.90 -0.35 -2.92", "Al -2.69 1.94 -1.37", "Al -1.92 -2.76 1.27", "Al -2.68 1.94 1.46", "Al 2.60 1.93 1.64", "Al 3.64 -0.31 0.15", "Al -1.92 -2.75 -1.57", "Al 0.39 -2.75 2.64", "Al 2.71 -2.70 1.14", "Al 0.39 -2.73 -3.03", "Al 2.71 -2.70 -1.69"]}, "in_the_perfect_crystal": {"nearest_atoms": "4 Al at 1.86–1.87 Å", "host_atoms_that_moved_over_0.3_bonds": 0, "Lowdin_charge_e": -0.94, "moment_added_to_the_cell_muB": 0.0, "atoms": ["N 0.00 0.00 0.00", "Al -1.75 -0.63 0.00", "Al 0.88 -0.62 -1.52", "Al 0.88 -0.62 1.52", "Al 0.01 1.87 0.00", "Al -1.65 -0.60 2.86", "Al -1.65 -0.60 -2.87", "Al 0.02 1.76 -2.87", "Al -2.49 1.76 1.43", "Al 0.02 1.76 2.87", "Al -2.49 1.75 -1.43", "Al -0.84 -2.93 1.44", "Al 1.67 -2.93 0.00", "Al -0.84 -2.93 -1.44", "Al 2.49 1.77 -1.44", "Al 2.49 1.77 1.44", "Al 3.32 -0.59 0.00"]}}, "run_times": ["PBEsol relaxation of the host alone in the dipole's cell, with a search for lower electronic states, in our DFT code (630 atoms): 513 s on 32 vCPUs (AMD EPYC).", "a search of a defect's sites and shapes, with the learned potential PET-MAD, 2 runs (243 to 630 atoms): 279 to 416 s each on 16 vCPUs (AMD EPYC).", "PBEsol relaxation of the defect in the dipole's cell, with a search for lower electronic states, in our DFT code, 4 runs (631 atoms): 545 to 665 s each on 32 vCPUs (AMD EPYC).", "PBEsol single point of the host alone in the dipole's cell, on a finer mesh, in our DFT code (630 atoms): 22 s on one H100.", "PBEsol single point of the defect in the dipole's cell, on a finer mesh, in our DFT code, 2 runs (631 atoms): 26 s each on one H100.", "r²SCAN single point of the defect in the dipole's cell, with a search for lower electronic states, in our DFT code (631 atoms): 36 s on one H100.", "r²SCAN single point of the host alone in the dipole's cell, with a search for lower electronic states, in our DFT code (630 atoms): 591 s on 32 vCPUs (AMD EPYC).", "RPBE single point of the defect in the dipole's cell, with a search for lower electronic states, in our DFT code (631 atoms): 30 s on one H100.", "RPBE single point of the host alone in the dipole's cell, with a search for lower electronic states, in our DFT code (630 atoms): 409 s on 32 vCPUs (AMD EPYC).", "PBEsol relaxation of the host alone in the perfect supercell, with a search for lower electronic states, in our DFT code (243 atoms): 136 s on 8 vCPUs (AMD EPYC).", "PBEsol relaxation of the defect in the perfect supercell, with a search for lower electronic states, in our DFT code (244 atoms): 697 s on 8 vCPUs (Intel Xeon).", "PBEsol single point of the host alone in the perfect supercell, on a finer mesh, in our DFT code (243 atoms): 67 s on 32 vCPUs (AMD EPYC).", "PBEsol single point of the defect in the perfect supercell, on a finer mesh, in our DFT code (244 atoms): 469 s on 32 vCPUs (Intel Xeon).", "r²SCAN single point of the defect in the perfect supercell, with a search for lower electronic states, in our DFT code (244 atoms): 1,302 s on 8 vCPUs (Intel Xeon).", "r²SCAN single point of the host alone in the perfect supercell, with a search for lower electronic states, in our DFT code (243 atoms): 176 s on 8 vCPUs (AMD EPYC).", "RPBE single point of the defect in the perfect supercell, with a search for lower electronic states, in our DFT code (244 atoms): 1,045 s on 8 vCPUs (Intel Xeon).", "RPBE single point of the host alone in the perfect supercell, with a search for lower electronic states, in our DFT code (243 atoms): 156 s on 8 vCPUs (AMD EPYC)."]}